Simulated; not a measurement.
{"material": "Pm-3m SrTiO₃(100) on Pnnm RuP₂(101)", "family": "junctions of semiconductors and insulators", "design": {"substrate": "RuP2", "film": "SrTiO3", "fit": 1}, "method": "One abrupt interface between two stoichiometric slabs in vacuum, at 0 K, with the film strained to the substrate. Indices are on the axes of each space group's standard setting. Each crystal was relaxed beforehand in r²SCAN+rVV10 in VASP. The learned potential PET-MAD ranked its faces and endings, and with D3 chose the arrangement, and but for magnetic metals and some other magnets set the film's thinning and inner displacements and each slab's far face, which DFT holds as they are. r²SCAN+rVV10 in our DFT code (PAW, 480 eV, dipole correction) relaxed up to 6 Å on each side of the interface, and the same atoms of each slab alone, for up to three pairs of endings. The values are those of the pair with the highest work of separation less the cost of its two cuts, which is the potential's less what the bare slabs gain in DFT. Band edges are those of the unstrained bulk crystals in HSE06, plus any spin–orbit shift from r²SCAN in VASP, lined up by the atoms' potentials in each slab's middle, and followed to the interface along any field there.", "check_against_measurements": {"summary": "The valence offsets were compared with published measurements on 103 pairs, whatever face was measured, and the conduction offsets on 40, many of them derived from measured gaps. They were 0.91 and 0.93 eV off (root mean square). Half of the valence offsets were within 0.38 eV, but 19 missed by over 1 eV, and the worst by 3.9 eV. Sorted afterwards, those with a face that is said to be made neutral by a partly filled plane, or with a warning of a field, did no better than predicting no change, and those with a gap of over 6 eV were about 1.2 eV off. The work and the dipole are unchecked. About a fifth of the library was added after this comparison: most of its magnets, ordered alloys and semimetals, every crystal of over 24 atoms, and those with Pr, Nd or a noble gas.", "properties": {"valence offset": {"bar": "missed, with a mean error in a change of 0.92 eV, against a bar of 0.35 and 1.76 for predicting no change", "least_change_taken_as_resolved": "0.95 eV"}, "conduction offset": {"bar": "missed, with a mean error in a change of 0.70 eV, against a bar of 0.35 and 1.42 for predicting no change", "least_change_taken_as_resolved": "0.95 eV"}}}, "warnings": ["Nothing tests how far the two crystals would react in time, or whether this interface could be grown. Other faces, endings or oxygen contents can give very different values."], "caution": "Some of these results are doubtful; see the notes after them.", "substrate": {"formula": "RuP2", "space_group": "Pnnm", "lattice_lengths_A": [5.105, 5.891, 2.889], "face": "(101)", "cells_in_the_ending": 1, "outer_planes_before_relaxing": "P₂, Ru₂ at 0.4 Å, P₂ at 0.8 Å, P₂ at 2.5 Å", "on_the_relaxed_bare_face": "each element's outermost atom lies at a depth of 0.0 Å for P and 0.4 Å for Ru", "hse06_gap_eV": 1.05, "r2scan_rvv10_gap_without_spin_orbit_coupling_eV": 0.61, "spin_orbit_coupling_included": true, "bare_ionisation_energy_eV": 5.53, "bare_electron_affinity_eV": 4.49}, "film": {"formula": "SrTiO3", "space_group": "Pm-3m", "lattice_lengths_A": [3.902, 3.902, 3.902], "face": "(100)", "cells_in_the_ending": 1, "outer_planes_before_relaxing": "TiO₂, SrO at 2.0 Å", "on_the_relaxed_bare_face": "each element's outermost atom lies at a depth of 0.0 Å for O, 0.3 Å for Ti and 2.1 Å for Sr", "note": "The lattice lengths are the unstrained crystal's, and the bare levels the strained film's.", "hse06_gap_eV": 3.34, "r2scan_rvv10_gap_without_spin_orbit_coupling_eV": 2.27, "spin_orbit_coupling_included": true, "bare_ionisation_energy_eV": 7.09, "bare_electron_affinity_eV": 3.76}, "fit": "5 cells of SrTiO₃(100) on 2 of RuP₂(101), with [02-1] along [11-1], in 69.1 Å² and 233 atoms; the film is strained by −4.5% and −4.9% in the plane and +3.5% along its normal", "values": {"valence_offset_eV": -2.36, "conduction_offset_eV": -0.07, "work_of_separation_J_per_m2": 1.42, "shortest_distance_across_A": 1.67, "interface_dipole_eV": -0.8, "alignment": "between types I and II, as the two conduction edges are nearly level"}, "standard_errors": {}, "definitions": {"valence_offset_eV": "The film's valence edge less the substrate's.", "conduction_offset_eV": "The film's conduction edge less the substrate's.", "work_of_separation_J_per_m2": "The energy to part the interface into two relaxed slabs, with the film still strained.", "shortest_distance_across_A": "The shortest distance between an atom of the substrate and one of the film.", "interface_dipole_eV": "How far joining raises the film's levels against the substrate's, from where a common vacuum level puts them."}, "search": ["the learned potential PET-MAD, with D3's dispersion, relaxed 32 placings of 2 pairs of endings, and has a work of separation of 1.30 J/m² for this one", "RuP₂ ends, before relaxing and in one cell of its face, in P₂, Ru₂ at 0.4 Å, P₂ at 0.8 Å, P₂ at 2.5 Å", "SrTiO₃ ends, before relaxing and in one cell of its face, in TiO₂, SrO at 2.0 Å"], "other_endings": ["in the same DFT with SrTiO₃ ending in SrO, TiO₂ at 2.0 Å, which ranks 0.58 J/m² behind: valence offset −1.02 eV, conduction offset +1.27 eV, dipole −2.16 eV and work of separation 0.84 J/m², with a bare ionisation energy of 4.39 eV for SrTiO₃ and O–Ru nearest across (its joined cell's furthest atom, of O, moved 0.85 Å; less sure, for a field in a slab, next to no gap in the joined cell, states deep in a bare slab's gap and the start of a reaction or of mixing)"], "bonding": "shortest distance across 1.67 Å (O–P, the film's atom first); contacts within 1.17 times their covalent radii and 0.7 Å of both atoms' shortest: O–P 2.9 per nm² at 1.67–1.68 Å, O–Ru 2.9 per nm² at 2.28–2.30 Å, Ti–P 2.9 per nm² at 2.46–2.97 Å, Ti–Ru 4.3 per nm² at 2.54–3.57 Å", "structure": {"cell_A": [[5.865, 5.891, 0.0], [-5.865, 5.891, 0.0], [0.0, 0.0, 56.0]], "symbols": "P P Ru Ru P P P P Ru Ru P P P P Ru Ru P P P P Ru Ru P P P P Ru Ru P P P P Ru Ru P P P P Ru Ru P P P P Ru Ru P P P P Ru Ru P P P P Ru Ru P P P P Ru Ru P P P P Ru Ru P P P P Ru Ru P P P P Ru Ru P P P P Ru Ru P P P P Ru Ru P P P P Ru Ru P P P P Ru Ru P P Sr O Ti O O Sr O Ti O O Sr O Ti O O Sr O Ti O O Sr O Ti O O Sr O Ti O O Sr O Ti O O Sr O Ti O O Sr O Ti O O Sr O Ti O O Sr O Ti O O Sr O Ti O O Sr O Ti O O Sr O Ti O O Sr O Ti O O Sr O Ti O O Sr O Ti O O Sr O Ti O O Sr O Ti O O Sr O Ti O O Sr O Ti O O Sr O Ti O O Sr O Ti O O Sr O Ti O O Sr O Ti O O", "substrate_atoms": 108, "positions_from_the_learned_potential_A": [[-1.04, 9.61, 7.36], [1.89, 5.12, 7.36], [-0.27, 5.83, 7.77], [2.66, 3.01, 7.77], [0.47, 2.19, 7.88], [-2.46, 6.65, 7.88], [3.39, 3.68, 9.77], [0.46, 5.16, 9.77], [-1.76, 5.9, 10.19], [1.17, 2.94, 10.19], [-1.02, 8.09, 10.57], [-3.95, 6.64, 10.57], [1.95, 3.69, 12.27], [4.88, 5.15, 12.27], [-3.19, 5.89, 12.67], [-0.26, 8.84, 12.67], [-2.47, 8.09, 13.08], [0.46, 0.74, 13.08], [0.53, 3.69, 14.78], [3.46, 5.15, 14.78], [-4.62, 5.89, 15.19], [-1.68, 8.84, 15.19], [1.97, 2.2, 15.6], [-0.96, 6.64, 15.6], [-0.89, 9.58, 17.29], [2.04, 5.15, 17.29], [-0.17, 5.89, 17.7], [2.76, 2.95, 17.7], [0.55, 2.2, 18.11], [-2.39, 6.64, 18.11], [3.55, 3.69, 19.81], [0.62, 5.15, 19.81], [-1.6, 5.89, 20.22], [1.34, 2.95, 20.22], [-0.88, 8.09, 20.62], [-3.81, 6.64, 20.62], [2.13, 3.69, 22.32], [5.06, 5.15, 22.32], [-3.02, 5.89, 22.73], [-0.09, 8.84, 22.73], [-2.3, 8.09, 23.14], [0.63, 0.74, 23.14], [0.71, 3.68, 24.84], [3.64, 5.15, 24.81], [-4.43, 5.89, 25.21], [-1.5, 8.83, 25.26], [2.17, 2.21, 25.69], [-0.77, 6.62, 25.65], [-0.78, 9.6, 27.42], [2.14, 5.13, 27.42], [5.82, 5.92, 27.64], [-2.96, 8.81, 27.73], [0.7, 2.21, 28.15], [-2.25, 6.54, 28.13], [-1.04, 3.72, 7.36], [-3.98, 5.12, 7.36], [5.6, 5.83, 7.77], [2.66, 8.9, 7.77], [0.47, 8.08, 7.88], [3.4, 6.65, 7.88], [-2.48, 3.68, 9.77], [0.46, 11.05, 9.77], [4.11, 5.9, 10.19], [1.17, 8.83, 10.19], [-1.02, 2.2, 10.57], [1.91, 6.64, 10.57], [1.95, 9.58, 12.27], [-0.98, 5.15, 12.27], [2.67, 5.89, 12.67], [-0.26, 2.95, 12.67], [3.39, 8.09, 13.08], [0.46, 6.64, 13.08], [0.53, 9.58, 14.78], [-2.4, 5.15, 14.78], [1.25, 5.89, 15.19], [-1.68, 2.95, 15.19], [1.97, 8.09, 15.6], [4.9, 6.64, 15.6], [-0.89, 3.69, 17.29], [-3.83, 5.15, 17.29], [5.69, 5.89, 17.7], [2.76, 8.84, 17.7], [0.55, 8.09, 18.11], [3.48, 6.64, 18.11], [-2.32, 3.69, 19.81], [0.62, 11.04, 19.81], [4.27, 5.89, 20.22], [1.34, 8.84, 20.22], [-0.88, 2.2, 20.62], [2.06, 6.64, 20.62], [2.13, 9.58, 22.32], [-0.81, 5.15, 22.32], [2.85, 5.89, 22.73], [-0.09, 2.95, 22.73], [3.57, 8.09, 23.14], [0.63, 6.64, 23.14], [0.7, 9.58, 24.84], [-2.23, 5.15, 24.82], [1.44, 5.89, 25.22], [-1.52, 2.95, 25.23], [2.15, 8.1, 25.67], [5.08, 6.64, 25.6], [-0.79, 3.71, 27.36], [-3.73, 5.13, 27.37], [-0.06, 5.9, 27.6], [2.9, 8.79, 27.72], [0.65, 8.06, 28.2], [3.66, 6.62, 27.97], [0.05, 6.52, 48.5], [1.23, 4.16, 48.64], [1.23, 4.16, 46.66], [1.81, 5.93, 46.63], [-0.53, 4.75, 46.63], [0.05, 6.52, 44.58], [1.23, 4.16, 44.61], [1.23, 4.16, 42.61], [1.81, 5.93, 42.61], [-0.53, 4.75, 42.61], [0.05, 6.52, 40.59], [1.23, 4.16, 40.59], [1.23, 4.16, 38.57], [1.81, 5.93, 38.57], [-0.53, 4.75, 38.57], [0.05, 6.52, 36.55], [1.23, 4.16, 36.55], [1.24, 4.15, 34.65], [1.82, 5.93, 34.36], [-0.49, 4.77, 34.45], [0.06, 6.5, 32.54], [1.36, 3.93, 32.35], [1.25, 4.23, 30.55], [1.86, 5.93, 30.58], [-0.54, 4.66, 30.65], [3.57, 5.34, 48.5], [-1.12, 8.87, 48.64], [-1.12, 8.88, 46.66], [-0.53, 10.64, 46.63], [2.98, 3.57, 46.63], [3.57, 5.34, 44.58], [-1.12, 8.88, 44.61], [-1.12, 8.88, 42.61], [-0.53, 10.64, 42.61], [2.99, 3.57, 42.61], [3.57, 5.34, 40.59], [-1.12, 8.88, 40.59], [-1.12, 8.88, 38.57], [-0.53, 10.64, 38.57], [2.99, 3.57, 38.57], [3.57, 5.34, 36.55], [-1.12, 8.88, 36.55], [-1.13, 8.88, 34.57], [-0.53, 10.63, 34.55], [2.99, 3.58, 34.54], [3.63, 5.42, 32.55], [-1.17, 8.92, 32.49], [-1.25, 8.86, 30.56], [-0.59, 10.62, 30.72], [2.95, 3.41, 29.96], [-1.12, 2.99, 48.5], [0.05, 0.63, 48.64], [0.05, 0.63, 46.66], [0.64, 2.39, 46.63], [4.16, 7.1, 46.63], [-1.12, 2.99, 44.58], [0.05, 0.63, 44.61], [0.05, 0.63, 42.61], [0.64, 2.4, 42.61], [4.16, 7.11, 42.61], [-1.12, 2.98, 40.59], [0.05, 0.63, 40.59], [0.05, 0.63, 38.57], [0.64, 2.4, 38.57], [4.16, 7.11, 38.57], [-1.12, 2.98, 36.55], [0.05, 0.63, 36.55], [0.06, 0.64, 34.5], [0.63, 2.43, 34.61], [4.12, 7.09, 34.49], [-1.09, 2.98, 32.58], [0.11, 0.72, 32.66], [0.04, 0.45, 30.15], [0.56, 2.43, 29.77], [4.27, 7.19, 30.76], [-3.47, 7.7, 48.5], [-2.29, 5.34, 48.64], [-2.29, 5.34, 46.66], [-1.71, 7.11, 46.63], [-4.05, 5.93, 46.63], [-3.47, 7.7, 44.58], [-2.29, 5.34, 44.61], [-2.29, 5.34, 42.61], [-1.71, 7.11, 42.61], [-4.05, 5.93, 42.61], [-3.47, 7.7, 40.59], [-2.29, 5.34, 40.59], [-2.29, 5.34, 38.57], [-1.71, 7.11, 38.57], [-4.05, 5.93, 38.57], [-3.47, 7.7, 36.55], [-2.29, 5.34, 36.55], [-2.3, 5.32, 34.49], [-1.7, 7.1, 34.49], [-4.04, 5.92, 34.6], [-3.45, 7.57, 32.57], [-2.37, 5.19, 32.55], [-2.29, 5.36, 30.39], [-1.63, 7.07, 30.86], [-4.09, 5.99, 30.66], [1.23, 10.06, 48.5], [2.4, 7.7, 48.64], [2.4, 7.7, 46.66], [-2.88, 3.57, 46.63], [0.64, 8.28, 46.63], [1.23, 10.06, 44.58], [2.4, 7.7, 44.61], [2.4, 7.7, 42.61], [-2.88, 3.57, 42.61], [0.64, 8.29, 42.61], [1.23, 10.05, 40.59], [2.4, 7.7, 40.59], [2.4, 7.7, 38.57], [-2.88, 3.57, 38.57], [0.64, 8.29, 38.57], [1.23, 10.05, 36.55], [2.4, 7.7, 36.55], [2.39, 7.71, 34.64], [-2.85, 3.54, 34.6], [0.63, 8.27, 34.5], [1.16, 10.16, 32.52], [2.27, 7.95, 32.31], [2.58, 7.73, 30.48], [-2.93, 3.59, 29.9], [0.51, 8.28, 29.84]], "relaxed_positions_A": [[-1.04, 9.61, 7.36], [1.89, 5.12, 7.36], [-0.27, 5.83, 7.77], [2.66, 3.01, 7.77], [0.47, 2.19, 7.88], [-2.46, 6.65, 7.88], [3.39, 3.68, 9.77], [0.46, 5.16, 9.77], [-1.76, 5.9, 10.19], [1.17, 2.94, 10.19], [-1.02, 8.09, 10.57], [-3.95, 6.64, 10.57], [1.95, 3.69, 12.27], [4.88, 5.15, 12.27], [-3.19, 5.89, 12.67], [-0.26, 8.84, 12.67], [-2.47, 8.09, 13.08], [0.46, 0.74, 13.08], [0.53, 3.69, 14.78], [3.46, 5.15, 14.78], [-4.62, 5.89, 15.19], [-1.68, 8.84, 15.19], [1.97, 2.2, 15.6], [-0.96, 6.64, 15.6], [-0.89, 9.58, 17.29], [2.04, 5.15, 17.29], [-0.17, 5.89, 17.7], [2.76, 2.95, 17.7], [0.55, 2.2, 18.11], [-2.39, 6.64, 18.11], [3.55, 3.69, 19.81], [0.62, 5.15, 19.81], [-1.6, 5.89, 20.22], [1.34, 2.95, 20.22], [-0.88, 8.09, 20.62], [-3.81, 6.64, 20.62], [2.13, 3.69, 22.32], [5.06, 5.15, 22.32], [-3.02, 5.89, 22.73], [-0.09, 8.84, 22.73], [-2.3, 8.09, 23.14], [0.63, 0.74, 23.14], [0.7, 3.7, 24.84], [3.64, 5.15, 24.82], [-4.44, 5.89, 25.21], [-1.5, 8.85, 25.27], [2.15, 2.2, 25.67], [-0.79, 6.64, 25.66], [-0.8, 9.6, 27.42], [2.11, 5.1, 27.42], [5.77, 5.92, 27.65], [-2.99, 8.81, 27.74], [0.67, 2.19, 28.16], [-2.28, 6.57, 28.07], [-1.04, 3.72, 7.36], [-3.98, 5.12, 7.36], [5.6, 5.83, 7.77], [2.66, 8.9, 7.77], [0.47, 8.08, 7.88], [3.4, 6.65, 7.88], [-2.48, 3.68, 9.77], [0.46, 11.05, 9.77], [4.11, 5.9, 10.19], [1.17, 8.83, 10.19], [-1.02, 2.2, 10.57], [1.91, 6.64, 10.57], [1.95, 9.58, 12.27], [-0.98, 5.15, 12.27], [2.67, 5.89, 12.67], [-0.26, 2.95, 12.67], [3.39, 8.09, 13.08], [0.46, 6.64, 13.08], [0.53, 9.58, 14.78], [-2.4, 5.15, 14.78], [1.25, 5.89, 15.19], [-1.68, 2.95, 15.19], [1.97, 8.09, 15.6], [4.9, 6.64, 15.6], [-0.89, 3.69, 17.29], [-3.83, 5.15, 17.29], [5.69, 5.89, 17.7], [2.76, 8.84, 17.7], [0.55, 8.09, 18.11], [3.48, 6.64, 18.11], [-2.32, 3.69, 19.81], [0.62, 11.04, 19.81], [4.27, 5.89, 20.22], [1.34, 8.84, 20.22], [-0.88, 2.2, 20.62], [2.06, 6.64, 20.62], [2.13, 9.58, 22.32], [-0.81, 5.15, 22.32], [2.85, 5.89, 22.73], [-0.09, 2.95, 22.73], [3.57, 8.09, 23.14], [0.63, 6.64, 23.14], [0.7, 9.59, 24.84], [-2.24, 5.15, 24.84], [1.45, 5.89, 25.25], [-1.51, 2.96, 25.25], [2.14, 8.1, 25.67], [5.09, 6.67, 25.58], [-0.81, 3.69, 27.39], [-3.79, 5.11, 27.4], [-0.09, 5.89, 27.66], [2.87, 8.79, 27.76], [0.65, 8.05, 28.19], [3.64, 6.61, 27.96], [0.05, 6.49, 48.52], [1.22, 4.13, 48.66], [1.22, 4.13, 46.69], [1.81, 5.9, 46.65], [-0.54, 4.72, 46.65], [0.05, 6.49, 44.61], [1.22, 4.13, 44.63], [1.22, 4.13, 42.63], [1.81, 5.9, 42.63], [-0.54, 4.72, 42.63], [0.05, 6.49, 40.61], [1.22, 4.13, 40.61], [1.22, 4.13, 38.59], [1.81, 5.9, 38.59], [-0.54, 4.72, 38.59], [0.05, 6.49, 36.57], [1.22, 4.13, 36.57], [1.23, 4.12, 34.66], [1.82, 5.89, 34.37], [-0.49, 4.75, 34.49], [0.04, 6.44, 32.51], [1.31, 3.9, 32.31], [1.23, 4.19, 30.5], [1.86, 5.89, 30.58], [-0.55, 4.69, 30.54], [3.57, 5.31, 48.52], [-1.13, 8.84, 48.66], [-1.13, 8.85, 46.69], [-0.54, 10.61, 46.65], [2.98, 3.54, 46.65], [3.57, 5.31, 44.61], [-1.13, 8.84, 44.63], [-1.12, 8.84, 42.63], [-0.54, 10.61, 42.63], [2.98, 3.54, 42.63], [3.57, 5.31, 40.61], [-1.12, 8.84, 40.61], [-1.12, 8.84, 38.59], [-0.54, 10.61, 38.59], [2.98, 3.54, 38.59], [3.57, 5.31, 36.57], [-1.12, 8.84, 36.57], [-1.13, 8.84, 34.55], [-0.54, 10.6, 34.57], [2.98, 3.55, 34.54], [3.61, 5.37, 32.54], [-1.15, 8.86, 32.5], [-1.24, 8.81, 30.54], [-0.59, 10.57, 30.76], [2.95, 3.38, 29.97], [-1.13, 2.96, 48.52], [0.05, 0.59, 48.66], [0.05, 0.6, 46.69], [0.64, 2.36, 46.65], [4.15, 7.07, 46.65], [-1.12, 2.95, 44.61], [0.05, 0.6, 44.63], [0.05, 0.6, 42.63], [0.63, 2.36, 42.63], [4.15, 7.08, 42.63], [-1.12, 2.95, 40.61], [0.05, 0.6, 40.61], [0.05, 0.6, 38.59], [0.63, 2.36, 38.59], [4.15, 7.08, 38.59], [-1.12, 2.95, 36.57], [0.05, 0.6, 36.57], [0.06, 0.6, 34.49], [0.61, 2.4, 34.63], [4.11, 7.06, 34.5], [-1.1, 2.96, 32.52], [0.11, 0.69, 32.66], [0.04, 0.4, 30.15], [0.54, 2.39, 29.81], [4.25, 7.13, 30.75], [-3.47, 7.67, 48.52], [-2.3, 5.31, 48.66], [-2.3, 5.31, 46.69], [-1.71, 7.08, 46.65], [-4.06, 5.89, 46.65], [-3.47, 7.67, 44.61], [-2.3, 5.31, 44.63], [-2.3, 5.31, 42.63], [-1.71, 7.08, 42.63], [-4.06, 5.9, 42.63], [-3.47, 7.67, 40.61], [-2.3, 5.31, 40.61], [-2.3, 5.31, 38.59], [-1.71, 7.08, 38.59], [-4.06, 5.9, 38.59], [-3.47, 7.67, 36.57], [-2.3, 5.31, 36.57], [-2.3, 5.29, 34.48], [-1.72, 7.08, 34.54], [-4.05, 5.9, 34.62], [-3.45, 7.54, 32.54], [-2.35, 5.15, 32.62], [-2.3, 5.37, 30.22], [-1.67, 7.03, 30.88], [-4.08, 5.93, 30.65], [1.22, 10.03, 48.52], [2.39, 7.66, 48.66], [2.39, 7.67, 46.69], [-2.88, 3.54, 46.65], [0.63, 8.25, 46.65], [1.22, 10.02, 44.61], [2.39, 7.67, 44.63], [2.39, 7.67, 42.63], [-2.88, 3.54, 42.63], [0.63, 8.26, 42.63], [1.22, 10.02, 40.61], [2.39, 7.67, 40.61], [2.39, 7.67, 38.59], [-2.88, 3.54, 38.59], [0.63, 8.26, 38.59], [1.22, 10.02, 36.57], [2.39, 7.67, 36.57], [2.39, 7.68, 34.63], [-2.86, 3.51, 34.65], [0.63, 8.24, 34.53], [1.18, 10.13, 32.49], [2.27, 7.9, 32.34], [2.55, 7.68, 30.5], [-2.94, 3.53, 29.97], [0.5, 8.22, 29.85]], "largest_force_eV_per_A": 0.067}, "notes_on_the_results": {"warnings": ["Alone, the slab of RuP₂ carries a field, by which its bare levels were moved 0.12 eV.", "Alone, the slab of RuP₂ has states deep in its gap, as a face that isn't fully reconstructed does. Its bare levels, the dipole and the work may therefore be far from a real surface's, and so may the line-up where the crystals hardly bond.", "The slab of SrTiO₃ carries a field, by which its levels are put 0.17 eV higher at the interface than in its middle. The values are less sure for that.", "In the slab of SrTiO₃, the elements' potentials have shifted from the bulk's by amounts that differ by 0.58 eV, and their mean places its edges."]}, "run_times": ["structure search with the learned potential PET-MAD and D3 (233 atoms): 561 s on 16 vCPUs (AMD EPYC).", "r²SCAN+rVV10 potentials and edges of a bulk crystal in our DFT code, 2 runs (5 to 6 atoms): 4 to 6 s each on 16 vCPUs (AMD EPYC).", "HSE06 band edges of a bulk crystal in our DFT code, 2 runs (5 to 6 atoms): 5 s each on 16 vCPUs (AMD EPYC, Intel Xeon).", "r²SCAN+rVV10 relaxation of a slab in our DFT code, 6 runs (108 to 233 atoms): 104 to 3,708 s each on 16 vCPUs (AMD EPYC, Intel Xeon).", "r²SCAN+rVV10 single point of a slab in our DFT code, 2 runs (233 atoms): 547 to 754 s each on 60 vCPUs (Intel Xeon).", "r²SCAN+rVV10 single point of a slab in our DFT code, 3 runs (108 to 125 atoms): 131 to 246 s each on 16 vCPUs (AMD EPYC)."]}